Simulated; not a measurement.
{"formula": "V7Al", "space_group": "Cmmm", "property": "magnetic ground state among collinear orders", "method": {"name": "r²SCAN", "program": "dft", "known_error": "On metals of V to Ni other than oxides and halides in our tests, it told rightly whether a magnet has a net moment or is an antiferromagnet in 82 of 96, made strong magnets' net moments 14% too large on average, and gave moments to 13 of 22 that have no magnetic order. Its competing phases and elements may have used any of our builds. Put on one zero, their energies agreed within 0.13 meV per atom in nine of ten, but about one magnetic run in fifty ended in another state."}, "notes": ["The moments are spins alone, and a site's is that within a sphere whose radius is about 0.4 of its atom's shortest bond.", "A label such as V1 counts that element's sites, in the structure's order.", "Moments that are too large can reverse the polarisation's sign, as they do in iron.", "In our tests r²SCAN made most magnetic metals' net moments too large, a few by over half. A weak moment can be several times too large, and even a large one may not be real."], "caution": "Some of these results are doubtful; see the notes after them.", "structure": {"cell": {"a": 6.052, "b": 8.606, "c": 4.149}, "sites": [["V", "2a", 0, 0, 0], ["V", "4e", 0.25, 0.25, 0], ["V", "4h", 0.2225, 0, 0.5], ["V", "4j", 0, 0.2599, 0.5], ["Al", "2b", 0.5, 0, 0]], "relaxed_in": "r²SCAN", "starting_structure": "a guess, made by putting other elements into another crystal's structure, and relaxing or resizing it with learned potentials"}, "values": {"magnetic_order": "ferrimagnetic", "kind_of_order_is_decided_in_this_method": false, "net_moment_μB_per_formula_unit": 0.82, "magnetisation_T": 0.089, "site_moments_μB": {"V1": 0.12, "V2": 0.25, "V3": [0.57, -0.57]}, "spin_polarisation_at_fermi_level_percent": -11, "list_of_orders": [{"order": "parallel spins (0.2 μB on only half of the V)", "energy_meV_per_magnetic_atom": -1.2}, {"order": "spins opposed in all of the V3–V3 pairs at 2.67 Å (0.5 μB on only half of the V)", "energy_meV_per_magnetic_atom": -0.9}, {"order": "no moments", "energy_meV_per_magnetic_atom": 0}]}, "ground_state": {"method": "r²SCAN", "program": "dft", "energy_above_hull_meV_per_atom": 43}, "notes_on_the_results": {"notes": ["By their coarse meshes of k-points, the list's energies can be several meV off.", "The polarisation is averaged over about 0.1 eV, and is negative since it favours the minority spin.", "Learned potentials relaxed some other structures of this formula and put them higher, and DFT didn't calculate them, so one may still be lower.", "The magnetic order is undecided, since the lowest states are too close to rank with confidence. One of them has no moments, and the values are for another. Spins are opposed in all of the V3–V3 pairs at 2.69 Å and in all at 3.36 Å. DFT often gives a metal weak moments that the real one lacks, so this one's may not be real.", "This is the lowest state found from 14 collinear starts. The list's distances and energies, per magnetic atom, are from rougher runs with fewer k-points, on the structure relaxed from parallel spins. The order that ends lowest has all of V3–V3 at 2.67 Å and half of V2–V3 at 2.99 Å opposed. With the two compared states relaxed and with the full k-points, this state lies 1.6 meV per magnetic atom below parallel spins. The atoms that count as magnetic here are 2/7 of the V."]}}